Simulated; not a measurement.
{"formula": "Fr2NiH4", "space_group": "P4_2/mnm", "property": "Bader charges", "method": {"name": "r²SCAN, with Bader's analysis of the density", "program": "our DFT code", "known_error": "In our tests on over 100 crystals, our DFT code's and VASP's mean charges of an element differed by 0.01 e in the median, and by about 0.3 e at most, in perchlorates, where our DFT code's match a calculation with all the electrons."}, "notes": ["A Bader charge is not an oxidation state: in a salt it's usually smaller, and in an alloy it also counts how the atoms share the space.", "Our own script averages the atoms' charges, and gives any maximum of the density on a bond between two like atoms of a non-metal or metalloid to those atoms.", "The values leave out spin–orbit coupling.", "The remaining notes are on the crystal's structure and ground state.", "Nearly all the compounds of Fr from which the hull is built are copies of like elements' compounds, so a missing competing phase is likelier than usual.", "The gap in r²SCAN is typically 20 to 30% too narrow, by our tests."], "structure": {"cell": {"a": 6.18, "c": 8.833}, "sites": [["Fr", "4d", 0, 0.5, 0.25], ["Ni", "2a", 0, 0, 0], ["H", "4e", 0, 0, 0.1726], ["H", "4f", 0.1747, 0.1747, 0]], "relaxed_in": "r²SCAN", "starting_structure": "a guess, made by putting other elements into another crystal's structure, with its cell estimated from like compounds, by learned potentials and a fit to DFT's volumes"}, "values": {"mean_charges_e": {"Fr": 0.8, "Ni": 0.2, "H": -0.45}, "mean_basin_volumes_Å3": {"Fr": 44.7, "Ni": 20.1, "H": 11.3}}, "ground_state": {"method": "r²SCAN", "program": "our DFT code", "energy_above_hull_meV_per_atom": 0, "magnetic_order": "none"}, "notes_on_the_results": {"notes": ["The basins leave out 8% of the cell, where the density is under 0.001 electrons per bohr³."]}, "run_times": {"this_property": ["Our DFT code, r²SCAN single point with Bader charges (14 atoms, 108 k-points): 22 s on 4 vCPUs (Intel Xeon)."]}}